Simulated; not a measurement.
{"material": "P6₃/mmc Mo₂GaC(0001) on P2/c ScTaO₄(110)", "family": "metals on semiconductors and insulators", "design": {"substrate": "ScTaO4", "film": "Mo2GaC", "fit": 1}, "method": "One abrupt interface between two stoichiometric slabs in vacuum, at 0 K, with the film strained to the substrate. Indices are on the axes of each space group's standard setting. Each crystal was relaxed beforehand in r²SCAN+rVV10 in VASP. The learned potential PET-MAD ranked its faces and endings, and with D3 chose the arrangement, and but for magnetic metals and some other magnets set the film's thinning and inner displacements and each slab's far face, which DFT holds as they are. r²SCAN+rVV10 in our DFT code (PAW, 480 eV, dipole correction) relaxed up to 6 Å on each side of the interface, and the same atoms of each slab alone, for up to three pairs of endings. The values are those of the pair with the highest work of separation less the cost of its two cuts, which is the potential's less what the bare slabs gain in DFT. Band edges are those of the unstrained bulk crystals in HSE06, plus any spin–orbit shift from r²SCAN in VASP, lined up by the atoms' potentials in each slab's middle, and followed to the interface along any field there.", "check_against_measurements": {"summary": "The barriers were compared with published measurements on 249 pairs, whatever face was measured and with a pair's two barriers related by its measured gap, and were 0.45 eV off for electrons and 0.53 for holes (root mean square), with the largest misses on wide gaps. Their differences between two substrates under one metal beat predicting none, though for electrons only narrowly without the gaps of over 5 eV, but those between two metals on one substrate didn't: they were 0.44 eV off against 0.38, though 70% of those measured at 0.2 eV or more had the right sign. The works were compared with those of 62 pairs, mostly from liquid drops on ceramics or glass and then raised by 28% (the median by which the solid metals' calculated surface energies exceed their liquids' measured surface tensions), and were 0.76 J/m² too high on average, most of all on nitrides, SiC and diamond, and their differences were worse than predicting none (1.04 against 0.54 J/m²). The dipole is unchecked. Where two metals' barriers were calculated to differ by 0.65 eV or more, the measured difference was typically a third of that, so a ranking of metals is the calculation's, and may not hold in real contacts. The 25 electron barriers that were calculated at 0.6 eV or less, with 1.5 eV or more for holes, were 0.5 eV too low on average. About a fifth of the library was added after this comparison: most of its magnets, ordered alloys and semimetals, every crystal of over 24 atoms, and those with Pr, Nd or a noble gas. Eleven electron barriers with those metals, seven of them Cr's, were then 0.77 eV off, or 0.43 without Cr on BN, which was 2.2 eV too low. Three more were stopped unfinished.", "properties": {"electron barrier": {"bar": "missed, with an error in a change of substrate of 0.63 eV, against a bar of 0.40 and 1.31 for predicting no change", "least_change_taken_as_resolved": "0.65 eV"}, "hole barrier": {"bar": "missed, with an error in a change of substrate of 0.80 eV, against a bar of 0.40 and 1.71 for predicting no change", "least_change_taken_as_resolved": "0.8 eV"}}, "failed": {"a barrier's change between two metals on one substrate": "an error of 0.44 eV, against a bar of 0.40 and 0.38 for predicting no change", "work of separation": "an error in a change of 1.04 J/m², against a bar of 0.45 and 0.54 for predicting no change"}}, "known_limit": "Against measurements of liquid metals on crystals with a gap, this method's works of separation did worse than predicting no change. They are those of ideal, clean faces, and can be many times the measured ones, above all on diamond, SiC and nitrides.", "warnings": ["Nothing tests how far the two crystals would react in time, or whether this interface could be grown. Other faces, endings or oxygen contents can give very different values."], "substrate": {"formula": "ScTaO4", "space_group": "P2/c", "lattice_lengths_A": [4.803, 5.675, 5.108], "face": "(110)", "cells_in_the_ending": 1, "outer_planes_before_relaxing": "ScTaO₂, O₂ at 0.8 Å, O₂ at 2.0 Å, ScTaO₂ at 2.7 Å", "on_the_relaxed_bare_face": "each element's outermost atom lies at a depth of 0.0 Å for O, 0.6 Å for Sc and 0.7 Å for Ta", "hse06_gap_eV": 5.79, "r2scan_rvv10_gap_without_spin_orbit_coupling_eV": 4.66, "spin_orbit_coupling_included": true, "bare_ionisation_energy_eV": 8.08, "bare_electron_affinity_eV": 2.29}, "film": {"formula": "Mo2GaC", "space_group": "P6_3/mmc", "lattice_lengths_A": [3.046, 3.046, 13.104], "face": "(0001)", "cells_in_the_ending": 1, "outer_planes_before_relaxing": "Mo, C at 1.2 Å, Mo at 2.3 Å", "on_the_relaxed_bare_face": "each element's outermost atom lies at a depth of 0.0 Å for Mo, 1.2 Å for C and 4.5 Å for Ga", "note": "The lattice lengths are the unstrained crystal's, and the bare levels the strained film's.", "bare_work_function_eV": 4.85}, "fit": "10 cells of Mo₂GaC(0001) on 2 of ScTaO₄(110), with [1-100] along [001], in 76.0 Å² and 200 atoms; the film is strained by −1.9% and −3.7% in the plane and +4.0% along its normal", "values": {"electron_barrier_eV": 1.79, "hole_barrier_eV": 4.0, "work_of_separation_J_per_m2": 1.72, "shortest_distance_across_A": 2.04, "interface_dipole_eV": 0.77}, "standard_errors": {}, "definitions": {"electron_barrier_eV": "The substrate's conduction edge less the Fermi level.", "hole_barrier_eV": "The Fermi level less the substrate's valence edge.", "work_of_separation_J_per_m2": "The energy to part the interface into two relaxed slabs, with the film still strained.", "shortest_distance_across_A": "The shortest distance between an atom of the substrate and one of the film.", "interface_dipole_eV": "How far joining raises the film's levels against the substrate's, from where a common vacuum level puts them."}, "search": ["the learned potential PET-MAD, with D3's dispersion, relaxed 32 placings of 2 pairs of endings, and has a work of separation of 2.15 J/m² for this one", "ScTaO₄ ends, before relaxing and in one cell of its face, in ScTaO₂, O₂ at 0.8 Å, O₂ at 2.0 Å, ScTaO₂ at 2.7 Å", "Mo₂GaC ends, before relaxing and in one cell of its face, in Mo, C at 1.2 Å, Mo at 2.3 Å"], "other_endings": [], "bonding": "shortest distance across 2.04 Å (Mo–O, the film's atom first); contacts within 1.17 times their covalent radii and 0.7 Å of both atoms' shortest: Mo–O 10.5 per nm² at 2.04–2.44 Å, Mo–Ta 2.6 per nm² at 2.69–2.90 Å, Mo–Sc 1.3 per nm² at 3.04 Å", "structure": {"cell_A": [[5.108, 0.0, 0.0], [-0.244, 14.868, 0.0], [0.0, 0.0, 44.8]], "symbols": "O O Sc Ta O O O O Ta Sc O O O O Sc Ta O O O O Ta Sc O O O O Sc Ta O O O O Ta Sc O O O O Sc Ta O O O O Sc Ta O O O O Sc Ta O O O O Ta Sc O O O O Sc Ta O O O O Ta Sc O O O O Sc Ta O O O O Ta Sc O O O O Sc Ta O O O O Ta Sc O O O O Sc Ta O O O O Sc Ta O O O O Sc Ta O O O O Ta Sc O O Ga Mo C Mo Ga Mo C Mo Ga Mo C Mo Ga Mo C Mo Ga Mo C Mo Ga Mo C Mo Ga Mo C Mo Ga Mo C Mo Ga Mo C Mo Ga Mo C Mo Ga Mo C Mo Ga Mo C Mo Ga Mo C Mo Ga Mo C Mo Ga Mo C Mo Ga Mo C Mo Ga Mo C Mo Ga Mo C Mo Ga Mo C Mo Ga Mo C Mo", "substrate_atoms": 120, "positions_from_the_learned_potential_A": [[1.82, 4.35, 6.96], [1.36, 0.9, 6.9], [1.6, 6.35, 7.53], [1.34, 2.64, 7.64], [4.72, 3.02, 8.05], [3.35, 6.92, 8.15], [2.23, 2.36, 9.27], [0.61, 6.03, 9.29], [4.03, 6.92, 9.88], [4.03, 3.19, 9.92], [4.88, 1.21, 10.12], [3.11, 5.03, 10.16], [2.38, 7.32, 10.93], [0.67, 3.72, 10.98], [1.5, 1.68, 11.19], [1.47, 5.41, 11.19], [4.95, 6.38, 11.72], [3.22, 2.67, 11.84], [2.22, 5.33, 12.92], [0.54, 1.63, 13.02], [4.01, 2.62, 13.55], [3.95, 6.33, 13.55], [4.78, 4.33, 13.76], [3.09, 0.71, 13.79], [2.38, 2.98, 14.62], [0.58, 6.79, 14.65], [1.4, 4.8, 14.85], [1.46, 1.08, 14.85], [4.94, 2.07, 15.39], [3.13, 5.8, 15.49], [2.22, 1.0, 16.58], [0.42, 4.73, 16.68], [3.89, 5.72, 17.22], [3.95, 2.0, 17.22], [4.78, 0.0, 17.42], [2.97, 3.81, 17.46], [2.26, 6.08, 18.28], [0.58, 2.46, 18.32], [1.4, 0.46, 18.52], [1.34, 4.18, 18.52], [4.82, 5.17, 19.06], [3.13, 1.47, 19.16], [2.07, 4.07, 20.24], [0.43, 0.39, 20.45], [3.77, 5.01, 20.84], [3.93, 1.4, 20.86], [4.65, 3.12, 21.26], [2.92, 6.99, 21.03], [2.4, 1.74, 22.16], [0.26, 5.66, 22.12], [1.17, 3.55, 22.72], [1.34, 7.18, 22.14], [5.02, 1.04, 22.82], [2.72, 4.85, 22.74], [2.36, 7.24, 23.75], [4.89, 4.11, 24.36], [3.64, 5.59, 24.29], [3.46, 1.49, 24.06], [4.81, 7.1, 24.5], [2.13, 2.88, 24.51], [1.7, 11.78, 6.96], [1.24, 8.33, 6.9], [1.47, 13.79, 7.53], [1.22, 10.07, 7.64], [4.6, 10.46, 8.05], [3.23, 14.35, 8.15], [2.11, 9.79, 9.27], [0.49, 13.47, 9.29], [3.9, 14.36, 9.88], [3.9, 10.63, 9.92], [4.76, 8.65, 10.12], [2.99, 12.46, 10.16], [2.26, 14.76, 10.93], [0.55, 11.15, 10.98], [1.37, 9.12, 11.19], [1.35, 12.84, 11.19], [4.83, 13.82, 11.72], [3.1, 10.11, 11.84], [2.1, 12.76, 12.92], [0.42, 9.06, 13.02], [3.89, 10.05, 13.55], [3.83, 13.77, 13.55], [4.66, 11.77, 13.76], [2.97, 8.15, 13.79], [2.26, 10.41, 14.62], [0.45, 14.23, 14.65], [1.28, 12.23, 14.85], [1.34, 8.51, 14.85], [4.82, 9.5, 15.39], [3.01, 13.23, 15.49], [2.1, 8.43, 16.58], [0.29, 12.16, 16.68], [3.77, 13.15, 17.22], [3.83, 9.43, 17.22], [4.66, 7.44, 17.42], [2.85, 11.25, 17.46], [2.14, 13.52, 18.28], [0.45, 9.89, 18.32], [1.28, 7.9, 18.52], [1.22, 11.61, 18.52], [4.69, 12.6, 19.06], [3.01, 8.9, 19.16], [1.96, 11.5, 20.26], [0.4, 7.8, 20.32], [3.66, 12.6, 20.84], [3.91, 8.86, 20.77], [4.55, 10.64, 20.95], [2.72, 14.41, 21.27], [2.55, 9.26, 22.16], [0.23, 12.99, 22.07], [1.11, 10.85, 22.15], [1.1, 14.66, 22.43], [0.05, 8.63, 22.5], [2.65, 12.07, 22.75], [1.97, 14.75, 24.16], [-0.02, 10.67, 24.07], [3.77, 12.08, 24.27], [3.77, 8.78, 23.96], [4.73, 13.62, 24.52], [2.85, 10.27, 25.14], [3.79, 14.74, 37.9], [4.67, 13.25, 35.77], [0.39, 14.76, 34.55], [3.78, 14.78, 33.3], [4.66, 13.29, 31.16], [3.79, 14.76, 29.0], [0.47, 14.76, 27.76], [4.68, 13.32, 26.56], [3.84, 11.77, 37.9], [4.72, 10.28, 35.77], [0.44, 11.78, 34.55], [3.83, 11.8, 33.3], [4.71, 10.32, 31.16], [3.84, 11.82, 29.03], [0.4, 11.79, 27.7], [4.73, 10.33, 26.39], [1.26, 13.26, 37.9], [2.14, 11.77, 35.77], [2.97, 13.27, 34.55], [1.25, 13.29, 33.3], [2.13, 11.8, 31.16], [1.25, 13.26, 29.0], [2.94, 13.31, 27.71], [2.19, 11.74, 26.56], [3.89, 8.8, 37.9], [4.77, 7.31, 35.77], [0.49, 8.81, 34.55], [3.88, 8.83, 33.3], [4.75, 7.34, 31.16], [3.88, 8.84, 29.03], [0.44, 8.84, 27.72], [4.74, 7.31, 26.54], [1.31, 10.28, 37.9], [2.19, 8.79, 35.77], [3.02, 10.3, 34.55], [1.3, 10.31, 33.3], [2.18, 8.83, 31.16], [1.28, 10.32, 29.01], [3.08, 10.33, 27.8], [2.19, 8.9, 26.66], [3.93, 5.82, 37.9], [4.82, 4.33, 35.77], [0.53, 5.84, 34.55], [3.93, 5.85, 33.3], [4.8, 4.37, 31.16], [3.93, 5.85, 29.03], [0.48, 5.81, 27.72], [4.83, 4.29, 26.48], [1.36, 7.31, 37.9], [2.24, 5.82, 35.77], [3.06, 7.32, 34.55], [1.35, 7.34, 33.3], [2.22, 5.86, 31.16], [1.31, 7.34, 29.0], [3.05, 7.35, 27.77], [2.3, 5.79, 26.64], [3.98, 2.85, 37.9], [4.87, 1.36, 35.77], [0.58, 2.86, 34.55], [3.98, 2.88, 33.3], [4.85, 1.4, 31.16], [3.98, 2.86, 29.01], [0.62, 2.89, 27.78], [4.83, 1.38, 26.73], [1.4, 4.34, 37.9], [2.29, 2.85, 35.77], [3.11, 4.35, 34.55], [1.4, 4.37, 33.3], [2.27, 2.88, 31.16], [1.4, 4.37, 29.01], [3.14, 4.31, 27.75], [2.26, 2.86, 26.46], [1.45, 1.36, 37.9], [2.09, 14.74, 35.77], [3.16, 1.38, 34.55], [1.45, 1.39, 33.3], [2.08, 14.78, 31.16], [1.46, 1.39, 29.05], [3.07, 1.36, 27.73], [2.08, 14.74, 26.42]], "relaxed_positions_A": [[1.82, 4.35, 6.96], [1.36, 0.9, 6.9], [1.6, 6.35, 7.53], [1.34, 2.64, 7.64], [4.72, 3.02, 8.05], [3.35, 6.92, 8.15], [2.23, 2.36, 9.27], [0.61, 6.03, 9.29], [4.03, 6.92, 9.88], [4.03, 3.19, 9.92], [4.88, 1.21, 10.12], [3.11, 5.03, 10.16], [2.38, 7.32, 10.93], [0.67, 3.72, 10.98], [1.5, 1.68, 11.19], [1.47, 5.41, 11.19], [4.95, 6.38, 11.72], [3.22, 2.67, 11.84], [2.22, 5.33, 12.92], [0.54, 1.63, 13.02], [4.01, 2.62, 13.55], [3.95, 6.33, 13.55], [4.78, 4.33, 13.76], [3.09, 0.71, 13.79], [2.38, 2.98, 14.62], [0.58, 6.79, 14.65], [1.4, 4.8, 14.85], [1.46, 1.08, 14.85], [4.94, 2.07, 15.39], [3.13, 5.8, 15.49], [2.22, 1.0, 16.58], [0.42, 4.73, 16.68], [3.89, 5.72, 17.22], [3.95, 2.0, 17.22], [4.78, 0.0, 17.42], [2.97, 3.81, 17.46], [2.26, 6.08, 18.28], [0.58, 2.46, 18.32], [1.4, 0.46, 18.52], [1.34, 4.18, 18.52], [4.82, 5.17, 19.06], [3.13, 1.47, 19.16], [2.08, 4.05, 20.22], [0.42, 0.39, 20.43], [3.76, 4.98, 20.87], [3.92, 1.39, 20.88], [4.63, 3.1, 21.28], [2.92, 6.96, 21.02], [2.37, 1.74, 22.17], [0.26, 5.61, 22.11], [1.11, 3.54, 22.82], [1.35, 7.12, 22.15], [4.96, 0.99, 22.83], [2.66, 4.85, 22.73], [2.38, 7.22, 23.74], [4.79, 4.05, 24.39], [3.56, 5.56, 24.33], [3.39, 1.52, 24.07], [4.82, 7.0, 24.53], [2.04, 2.85, 24.54], [1.7, 11.78, 6.96], [1.24, 8.33, 6.9], [1.47, 13.79, 7.53], [1.22, 10.07, 7.64], [4.6, 10.46, 8.05], [3.23, 14.35, 8.15], [2.11, 9.79, 9.27], [0.49, 13.47, 9.29], [3.9, 14.36, 9.88], [3.9, 10.63, 9.92], [4.76, 8.65, 10.12], [2.99, 12.46, 10.16], [2.26, 14.76, 10.93], [0.55, 11.15, 10.98], [1.37, 9.12, 11.19], [1.35, 12.84, 11.19], [4.83, 13.82, 11.72], [3.1, 10.11, 11.84], [2.1, 12.76, 12.92], [0.42, 9.06, 13.02], [3.89, 10.05, 13.55], [3.83, 13.77, 13.55], [4.66, 11.77, 13.76], [2.97, 8.15, 13.79], [2.26, 10.41, 14.62], [0.45, 14.23, 14.65], [1.28, 12.23, 14.85], [1.34, 8.51, 14.85], [4.82, 9.5, 15.39], [3.01, 13.23, 15.49], [2.1, 8.43, 16.58], [0.29, 12.16, 16.68], [3.77, 13.15, 17.22], [3.83, 9.43, 17.22], [4.66, 7.44, 17.42], [2.85, 11.25, 17.46], [2.14, 13.52, 18.28], [0.45, 9.89, 18.32], [1.28, 7.9, 18.52], [1.22, 11.61, 18.52], [4.69, 12.6, 19.06], [3.01, 8.9, 19.16], [1.96, 11.5, 20.25], [0.41, 7.79, 20.31], [3.67, 12.58, 20.86], [3.91, 8.83, 20.79], [4.55, 10.61, 20.95], [2.71, 14.4, 21.25], [2.54, 9.23, 22.16], [0.21, 12.98, 22.1], [1.11, 10.82, 22.16], [1.09, 14.66, 22.42], [0.03, 8.54, 22.5], [2.66, 12.05, 22.73], [1.96, 14.71, 24.11], [-0.02, 10.65, 23.97], [3.78, 12.02, 24.24], [3.82, 8.73, 24.01], [4.71, 13.55, 24.61], [2.9, 10.26, 25.17], [3.8, 14.7, 37.94], [4.68, 13.21, 35.81], [0.4, 14.71, 34.58], [3.79, 14.73, 33.34], [4.67, 13.24, 31.19], [3.8, 14.71, 29.03], [0.44, 14.72, 27.84], [4.69, 13.26, 26.63], [3.85, 11.72, 37.94], [4.73, 10.23, 35.81], [0.45, 11.74, 34.58], [3.84, 11.75, 33.34], [4.71, 10.27, 31.19], [3.85, 11.77, 29.08], [0.42, 11.76, 27.8], [4.73, 10.26, 26.55], [1.27, 13.21, 37.94], [2.15, 11.72, 35.81], [2.98, 13.22, 34.58], [1.26, 13.24, 33.34], [2.14, 11.76, 31.19], [1.28, 13.23, 29.05], [2.96, 13.24, 27.77], [2.17, 11.68, 26.62], [3.89, 8.75, 37.94], [4.78, 7.26, 35.81], [0.49, 8.76, 34.58], [3.89, 8.78, 33.34], [4.76, 7.3, 31.19], [3.9, 8.78, 29.08], [0.46, 8.76, 27.83], [4.75, 7.28, 26.6], [1.32, 10.24, 37.94], [2.2, 8.75, 35.81], [3.02, 10.25, 34.58], [1.31, 10.27, 33.34], [2.18, 8.78, 31.19], [1.3, 10.27, 29.08], [3.06, 10.28, 27.88], [2.18, 8.87, 26.69], [3.94, 5.78, 37.94], [4.83, 4.29, 35.81], [0.54, 5.79, 34.58], [3.94, 5.81, 33.34], [4.81, 4.32, 31.19], [3.93, 5.8, 29.05], [0.51, 5.77, 27.81], [4.83, 4.26, 26.59], [1.36, 7.26, 37.94], [2.25, 5.77, 35.81], [3.07, 7.28, 34.58], [1.36, 7.29, 33.34], [2.23, 5.81, 31.19], [1.35, 7.29, 29.05], [3.08, 7.31, 27.82], [2.3, 5.77, 26.7], [3.99, 2.8, 37.94], [4.88, 1.31, 35.81], [0.59, 2.82, 34.58], [3.99, 2.83, 33.34], [4.86, 1.35, 31.19], [3.98, 2.82, 29.04], [0.6, 2.81, 27.85], [4.85, 1.32, 26.72], [1.41, 4.29, 37.94], [2.3, 2.8, 35.81], [3.12, 4.3, 34.58], [1.41, 4.32, 33.34], [2.28, 2.84, 31.19], [1.4, 4.31, 29.06], [3.13, 4.28, 27.81], [2.24, 2.81, 26.58], [1.46, 1.32, 37.94], [2.1, 14.69, 35.81], [3.17, 1.33, 34.58], [1.46, 1.35, 33.34], [2.09, 14.73, 31.19], [1.47, 1.32, 29.07], [3.13, 1.34, 27.8], [2.07, 14.7, 26.55]], "largest_force_eV_per_A": 0.056}, "run_times": ["structure search with the learned potential PET-MAD and D3 (200 atoms): 650 s on 16 vCPUs (AMD EPYC).", "r²SCAN+rVV10 potentials and edges of a bulk crystal in our DFT code (12 atoms): 5 s on 16 vCPUs (AMD EPYC).", "HSE06 band edges of a bulk crystal in our DFT code (12 atoms): 11 s on 16 vCPUs (AMD EPYC).", "r²SCAN+rVV10 relaxation of a slab in our DFT code, 3 runs (80 to 200 atoms): 57 to 1,547 s each on 16 vCPUs (AMD EPYC).", "r²SCAN+rVV10 single point of a slab in our DFT code, 3 runs (80 to 200 atoms): 23 to 332 s each on 16 vCPUs (AMD EPYC)."]}